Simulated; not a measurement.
{"formula": "Sr3Zn2In", "space_group": "Cmmm", "property": "Bader charges", "method": {"name": "r²SCAN, with Bader's analysis of the density", "program": "our DFT code", "known_error": "In our tests on over 100 crystals, our DFT code's and VASP's mean charges of an element differed by 0.01 e in the median, and by about 0.3 e at most, in perchlorates, where our DFT code's match a calculation with all the electrons."}, "notes": ["A Bader charge is not an oxidation state: in a salt it's usually smaller, and in an alloy it also counts how the atoms share the space.", "Our own script averages the atoms' charges, and gives any maximum of the density on a bond between two like atoms of a non-metal or metalloid to those atoms.", "Electrons between the atoms, as in an electride, count as an atom's unless the density has a maximum there."], "structure": {"cell": {"a": 5.571, "b": 16.695, "c": 3.979}, "sites": [["Sr", "2a", 0, 0, 0], ["Sr", "4i", 0, 0.329, 0], ["Zn", "4j", 0, 0.1623, 0.5], ["In", "2c", 0.5, 0, 0.5]], "relaxed_in": "r²SCAN", "starting_structure": "a guess, made by putting other elements into a known structure and scaling its cell"}, "values": {"mean_charges_e": {"Sr": 1.25, "Zn": -1.19, "In": -1.39}, "mean_basin_volumes_Å3": {"Sr": 22.1, "Zn": 37.4, "In": 43.9}}, "ground_state": {"method": "r²SCAN", "program": "our DFT code", "energy_above_hull_meV_per_atom": 48, "magnetic_order": "none"}, "run_times": {"this_property": ["Our DFT code, r²SCAN single point with Bader charges (6 atoms, 486 k-points): 20 s on 4 vCPUs (Intel Xeon)."]}}